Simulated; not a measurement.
{"series": "Paramagnetic pairs with Mg on a site of B in cubic BN, at the charge +1", "what_changes": "its partner (a small v is a vacancy)", "about": "These values are gathered from the members' own records, and the series may have further members that aren't given here. A pair of members is compared in the methods that have both. The methods disagree on it if two put it in opposite orders, each by more than any stated margin, and it's otherwise too close to tell if one is within that margin. Signs are counted likewise. A percentage is null where the mean size is within the margin. Agreement between methods doesn't show that they're right.", "quantities": [{"quantity": "the principal hyperfine coupling of ¹¹B, for the shell and along the axis where it's largest in HSE06, in MHz", "methods_and_checks": ["These are calculated by DFT in VASP, in HSE06, a dielectric-dependent PBE0, r²SCAN and PBEsol, all at HSE06's static structure, with no spin–orbit coupling. Even in the hybrids, a small isotropic part can be off by tens of per cent or more for that reason, as each record's tests on radicals show. Each cell has one k-point. For the same spin density a coupling goes as 1/S. Against measured couplings, HSE06's median error in size was 7% for nuclei other than transition-metal guests' own, which passed our check, and 39% for those, which missed it: d³ and d⁵ ions were too small, and the d⁷ and d⁸ ions of Co, Ni and Cu too large."], "members": [{"member": "C_B, S = 1/2", "HSE06": -21.3, "DD-PBE0": -20.5, "r²SCAN": -17.4, "PBEsol": -10.2}, {"member": "C_N, S = 1/2", "note": "its spin is spread widely", "HSE06": -18.5}, {"member": "H_i, S = 1/2", "note": "its spin is spread widely", "HSE06": -17.6}, {"member": "Si_B, S = 1/2", "HSE06": -22.5, "DD-PBE0": -21.7, "r²SCAN": -19.2, "PBEsol": -11.1}, {"member": "v_N, S = 1/2", "HSE06": 27.5, "DD-PBE0": 27.7, "PBEsol": 26.8}]}, {"quantity": "the principal hyperfine coupling of ¹⁴N, for the shell and along the axis where it's largest in HSE06, in MHz", "methods_and_checks": ["These are calculated by DFT in VASP, in HSE06, a dielectric-dependent PBE0, r²SCAN and PBEsol, all at HSE06's static structure, with no spin–orbit coupling. Even in the hybrids, a small isotropic part can be off by tens of per cent or more for that reason, as each record's tests on radicals show. Each cell has one k-point. For the same spin density a coupling goes as 1/S. Against measured couplings, HSE06's median error in size was 7% for nuclei other than transition-metal guests' own, which passed our check, and 39% for those, which missed it: d³ and d⁵ ions were too small, and the d⁷ and d⁸ ions of Co, Ni and Cu too large."], "members": [{"member": "C_B, S = 1/2", "HSE06": 73.8, "DD-PBE0": 70.6, "r²SCAN": 57.7, "PBEsol": 37.1}, {"member": "C_N, S = 1/2", "note": "its spin is spread widely", "HSE06": 59.3}, {"member": "H_i, S = 1/2", "note": "its spin is spread widely", "HSE06": 52.9}, {"member": "Si_B, S = 1/2", "HSE06": 83.3, "DD-PBE0": 80.1, "r²SCAN": 68.2, "PBEsol": 43.7}, {"member": "v_N, S = 1/2", "HSE06": 3.5, "DD-PBE0": 3.45, "r²SCAN": 4.65, "PBEsol": 2.85}]}]}